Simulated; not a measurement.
{"series": "Adsorption of GaMe3 on bare Al₂O₃", "what_changes": "its form and face", "about": "These values are gathered from the members' own records, and the series may have further members that aren't given here. A pair of members is compared in the methods that have both. The methods disagree on it if two put it in opposite orders, each by more than any stated margin, and it's otherwise too close to tell if one is within that margin. Signs are counted likewise. A percentage is null where the mean size is within the margin. Agreement between methods doesn't show that they're right.", "quantities": [{"quantity": "adsorption energy, in eV", "methods_and_checks": ["Plane-wave PAW DFT, with one adsorbate in a periodic slab's cell. A learned potential proposed the poses, r²SCAN+rVV10 relaxed the best, and the other functionals took its lowest structure, which they relaxed again on metals and left as it was elsewhere, so another form may be lower in them. Each value is for the lowest structure found in which the adsorbate stays whole, counted from the clean slab and the free adsorbate, and is negative for binding. A member that reacted in every start, or in effect in its lowest structure, is missing. Reactions weren't searched for and no barrier was calculated, so a member with no remark on a lower product may be only metastable too. Members can also differ in their cell, as each one's coverage shows, and unlike surfaces in their slab's thickness and in how fully they're ended."], "members": [{"member": "bare α-Al₂O₃(0001)", "note": "0.7 per nm²; Ga bonded to the surface's O at 2.00 Å; the search also met a lower product of a reaction, at -3.02 eV in r²SCAN+rVV10; its class is unchecked against measurements", "r²SCAN+rVV10": -1.8, "rev-vdW-DF2": -1.49, "RPBE-D3": -1.41, "HSE06-D3": -1.85, "ωB97M-V": -1.76}, {"member": "bare α-Al₂O₃(1-102)", "note": "0.8 per nm²; Ga bonded to the surface's O at 1.95 Å; its class is unchecked against measurements", "r²SCAN+rVV10": -1.85, "rev-vdW-DF2": -1.49, "RPBE-D3": -1.42, "HSE06-D3": -1.95, "ωB97M-V": -1.85}, {"member": "bare amorphous Al₂O₃", "note": "0.9 per nm²; Ga bonded to the surface's O at 1.91 Å, with 1 Ga–C bond much stretched; the search also met a lower product of a reaction, at -2.38 eV in r²SCAN+rVV10; its class is unchecked against measurements; its own record has a doubt. ", "r²SCAN+rVV10": -1.92, "rev-vdW-DF2": -1.68, "RPBE-D3": -1.59, "HSE06-D3": -1.97, "ωB97M-V": -1.84}], "agreement": {"margin": 0.05, "all methods": {"on_each_member's_sign": {"agree": 3, "disagree": 0}, "on_each_pair's_order": {"agree": 1, "disagree": 0, "too_close_to_tell": 2}}, "rev-vdW-DF2 against r²SCAN+rVV10": {"on_each_member's_sign": {"agree": 3, "disagree": 0}, "on_each_pair's_order": {"agree": 2, "disagree": 0, "too_close_to_tell": 1}, "mean_difference": 0.303, "mean_absolute_difference_as_percent_of_the_mean_size": 16.3, "mean_absolute_difference_in_changes_between_members_as_percent_of_their_mean_size": 100.0}, "RPBE-D3 against r²SCAN+rVV10": {"on_each_member's_sign": {"agree": 3, "disagree": 0}, "on_each_pair's_order": {"agree": 2, "disagree": 0, "too_close_to_tell": 1}, "mean_difference": 0.383, "mean_absolute_difference_as_percent_of_the_mean_size": 20.6, "mean_absolute_difference_in_changes_between_members_as_percent_of_their_mean_size": 83.3}, "HSE06-D3 against r²SCAN+rVV10": {"on_each_member's_sign": {"agree": 3, "disagree": 0}, "on_each_pair's_order": {"agree": 1, "disagree": 0, "too_close_to_tell": 2}, "mean_difference": -0.0667, "mean_absolute_difference_as_percent_of_the_mean_size": 3.6, "mean_absolute_difference_in_changes_between_members_as_percent_of_their_mean_size": 41.7}, "ωB97M-V against r²SCAN+rVV10": {"on_each_member's_sign": {"agree": 3, "disagree": 0}, "on_each_pair's_order": {"agree": 1, "disagree": 0, "too_close_to_tell": 2}, "mean_difference": 0.04, "mean_absolute_difference_as_percent_of_the_mean_size": 2.2, "mean_absolute_difference_in_changes_between_members_as_percent_of_their_mean_size": 66.7}}}]}